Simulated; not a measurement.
{"property": "ideal shear strength", "host": "GaAs", "host_structure": "zinc-blende", "load": "shear on (1 1 1) along [1 1 -2]", "guest": "Si on 1 of 8 As sites", "cell": "Ga8As7Si", "series": ["The ideal strength of zinc-blende GaAs in shear on (1 1 1) along [1 1 -2], with a guest on 1 of 8 As sites", "The ideal strength of zinc-blende GaAs in shear on (1 1 1) along [1 1 -2], by its share of Si on As sites"], "definition": "The crystal's (1 1 1) planes, whose normal is z, are sheared evenly towards [1 1 -2], which is x, with its atoms and the other five stresses relaxed. The guests form an ordered, neutral superlattice, whether or not so much would dissolve. Its planes of guests can set the peak, so a random solution's strength may be quite different. The ideal strength is the first peak of the true stress against the engineering strain, along a path that keeps the cell's periodicity and the symmetry that the load leaves. It is an upper bound for a crystal with no defects, and real ones usually fail far below it.", "method": "r²SCAN, PBEsol and RPBE each relaxed the crystal and followed its own path, in VASP 6.6.1 (a patched build), in a cell of 16 atoms with 216 k-points and Gaussian smearing of 0.1 eV. All values are from plane waves to 600 eV and the PAW datasets Ga_h, As_d and Si. Stresses were corrected for the basis's Pulay stress. An optimiser of ours relaxed whatever the load's symmetry leaves free, until what was left should change the stress by about 1% or 0.02 GPa, though a point, even the peak, can be some 6% high where the crystal is about to give way. The highest point was then nudged, within that symmetry, and relaxed again more tightly. A fall of under 2% or 0.1 GPa isn't counted as a peak. The peak is the highest calculated point, so its strain can be off by half a step, and its stress can be about 2% low. HSE06 is a single point at r²SCAN's peak, on 8 k-points. Its stress is the slope of its energy along that path, with r²SCAN's change to the finer mesh added, so it only estimates its own peak. The runs had no spin, and at the highest stress a start from parallel moments found no lower state. With no load, the cell was also relaxed from a shake, which found nothing over 0.015 eV lower. It was then relaxed with each unlike bond of the guest pulled open by 1 Å, which found nothing over 0.01 eV lower. The pure host's path, on its own usual k-mesh, was tested near its highest stress, and further back if it was unstable there. The test took the phonons by finite displacements (Phonopy), at the 16 wavevectors of a supercell of 32 atoms with 64 k-points, and long waves in every direction from the elastic constants under that stress. It misses instabilities at other wavevectors, and any that has healed by that strain. Wavevectors are in the conventional cell's reciprocal vectors. Gaps are those on the k-mesh. There is no spin–orbit coupling, zero-point motion or temperature.", "known_errors": "Values of this sort haven't been checked against measurements. In a sample of cases, a finer k-mesh with less smearing moved most peaks by under 1%, but several metals' by up to 7%. Where a curve pauses, the mesh can also decide whether that pause counts as the first peak, and so change the value severalfold. Single points in a second code, our DFT code, on the same structures gave most peak stresses within 2%, and all over 1 GPa within 6%. Where PBEsol's peak was estimated in the same way as HSE06's, as a test, it missed that functional's own by 1% at the median, but by over 10% in a few cases. With free carriers the first slope is less certain than the peak. On the finer mesh with less smearing it rose by 6% with B in Si, though it didn't move with Si in AlN.", "doubts": ["Some of these results are doubtful; see the notes after them."], "peak_stress_GPa": {"r2SCAN": 6.28, "PBEsol": 4.97, "RPBE": 5.14, "HSE06": 6.67}, "agreement": "The methods span 1.7 GPa, or 29% of their mean size.", "strain_at_the_peak_percent": {"r2SCAN": 35.0, "PBEsol": 29.8, "RPBE": 35.0}, "how_the_path_ends": {"r2SCAN, PBEsol and RPBE": "The stress passes through a smooth peak."}, "earlier_instability": "Whether a distortion that the path forbids sets in earlier wasn't tested. In r²SCAN, in the pure host, no tested phonon or long wave is clearly unstable at a strain of 28.0%, where the stress is 97% of its highest.", "pure_host_peak_stress_on_the_same_k_points_GPa": {"r2SCAN": 6.35, "PBEsol": 5.04, "RPBE": 5.3}, "change_from_the_pure_host_percent": {"r2SCAN": -1.2, "PBEsol": -1.4, "RPBE": -3.0}, "agreement_on_the_change": "A method is within 2 percentage points of zero, so the sign is unsure. The methods span 1.8 percentage points, or 96% of their mean size.", "unstrained_crystal": {"space_group": "F-43m (216)", "conventional_cell_to_which_the_indices_refer_as_a_mean_over_the_supercell": {"r2SCAN": {"a_ang": 5.662}, "PBEsol": {"a_ang": 5.652}, "RPBE": {"a_ang": 5.794}}, "volume_that_the_guest_adds_good_to_about_1_r2SCAN_ang3": -1.6, "structure_r2SCAN": {"cell_ang": [[-2.311, 4.004, 6.538], [-2.311, -4.004, 6.538], [4.623, 0.0, 6.538]], "atoms_ang": ["Ga 0.000 0.000 0.061", "Ga 2.254 0.000 3.249", "As 2.326 0.000 5.710", "Ga -1.127 -1.952 3.249", "As -1.163 -2.014 5.710", "Ga 1.151 -1.994 6.541", "As 1.163 -2.014 9.000", "Ga -1.127 1.952 3.249", "As -1.163 2.014 5.710", "Ga 1.151 1.994 6.541", "As 1.163 2.014 9.000", "Ga -2.302 0.000 6.541", "As -2.326 0.000 9.000", "Ga 0.000 0.000 9.797", "As 0.000 0.000 12.258", "Si 0.000 0.000 2.452"]}}, "path_r2SCAN": {"columns": ["strain_percent", "stress_GPa", "energy_meV_per_atom", "volume_change_percent", "strain_along_z_percent", "the_Ga–As_bond_that_stretches_most_ang", "gap_eV"], "rows": ["0.0 | 0.0 | 0.0 | 0.0 | 0.0 | 2.463 | 0.0", "1.4 | 0.39 | 0.4 | 0.0 | 0.0 | 2.465 | 0.0", "3.5 | 1.01 | 2.5 | 0.0 | 0.0 | 2.469 | 0.0", "7.0 | 1.97 | 10.0 | -0.1 | -0.1 | 2.475 | 0.0", "10.5 | 2.9 | 22.3 | -0.2 | -0.1 | 2.485 | 0.0", "14.0 | 3.73 | 39.1 | -0.4 | -0.1 | 2.494 | 0.0", "17.5 | 4.44 | 60.1 | -0.6 | -0.2 | 2.503 | 0.0", "21.0 | 5.04 | 84.5 | -0.9 | -0.3 | 2.512 | 0.0", "24.5 | 5.52 | 111.8 | -1.3 | -0.4 | 2.523 | 0.0", "28.0 | 5.9 | 141.5 | -1.7 | -0.6 | 2.536 | 0.0", "31.5 | 6.17 | 172.9 | -2.2 | -0.7 | 2.551 | 0.0", "35.0 | 6.28 | 205.2 | -2.9 | -0.9 | 2.571 | 0.0", "38.5 | 6.2 | 237.9 | -3.6 | -1.1 | 2.591 | 0.0", "42.0 | 6.08 | 269.8 | -4.5 | -1.6 | 2.613 | 0.0"]}, "path_PBEsol_strain_percent_and_stress_GPa": "0.0 0.0; 1.4 0.36; 3.5 0.9; 7.0 1.75; 10.5 2.58; 14.0 3.29; 17.5 3.89; 21.0 4.37; 24.5 4.73; 28.0 4.94; 29.8 4.97; 31.5 4.94; 35.0 4.73", "path_RPBE_strain_percent_and_stress_GPa": "0.0 0.0; 1.4 0.35; 3.5 0.86; 7.0 1.68; 10.5 2.47; 14.0 3.18; 17.5 3.78; 21.0 4.27; 24.5 4.65; 28.0 4.95; 31.5 5.13; 35.0 5.14; 38.5 4.99", "at_the_highest_stress_r2SCAN": {"space_group": "Cm (8)", "stresses_xx_yy_zz_yz_xz_xy_GPa_tension_positive": [0.01, -0.02, 0.01, 0.0, 6.28, 0.0], "bonds_in_the_cell_with_their_lengths_unstrained_and_here_ang": ["4 Ga–As: 2.46 to 2.57", "2 Ga–Si: 2.39 to 2.48", "4 Ga–As: 2.46 to 2.55", "2 Ga–As: 2.46 to 2.54", "2 Ga–As: 2.46 to 2.52", "2 Ga–As: 2.46 to 2.51", "4 Ga–As: 2.46 to 2.46", "4 Ga–As: 2.46 to 2.45", "2 Ga–Si: 2.39 to 2.38", "4 Ga–As: 2.46 to 2.44", "2 Ga–As: 2.46 to 2.42"], "structure": {"cell_ang": [[0.135, 4.21, 6.481], [0.135, -4.21, 6.481], [6.595, 0.0, 6.481]], "atoms_ang": ["Ga -0.036 0.000 0.130", "Ga 3.172 0.000 3.279", "As 4.224 0.000 5.598", "Ga 0.058 -2.094 3.259", "As 0.975 -2.125 5.655", "Ga 3.341 -2.101 6.505", "As 4.239 -2.125 8.857", "Ga 0.058 2.094 3.259", "As 0.975 2.125 5.655", "Ga 3.341 2.101 6.505", "As 4.239 2.125 8.857", "Ga 0.126 0.000 6.499", "As 1.011 0.000 8.891", "Ga 3.417 0.000 9.730", "As 4.348 0.000 12.088", "Si 0.835 0.000 2.448"]}}, "gaps_there_on_HSE06's_mesh_eV": {"HSE06": 0.0, "r2SCAN": 0.0}, "notes_on_the_results": {"doubts": ["HSE06's estimate is rough, since on its coarser k-mesh the same estimate of r²SCAN's own stress is 15% off."]}, "run_times": ["r²SCAN relaxation of the crystal, in VASP, 2 runs (2 atoms): 92 to 220 s each on 16 vCPUs (AMD EPYC).", "r²SCAN relaxations of the crystal with its guest, in VASP (16 atoms): 2,203 s on 32 vCPUs (AMD EPYC).", "r²SCAN relaxation of the crystal, in VASP (16 atoms): 9,743 s on 32 vCPUs (AMD EPYC).", "r²SCAN relaxations along the path, in VASP, 11 runs (16 atoms): 1,346 to 2,641 s each on 32 vCPUs (AMD EPYC, Intel Xeon).", "r²SCAN relaxations along the path, in VASP, 9 runs (2 atoms): 674 to 1,684 s each on 16 vCPUs (AMD EPYC).", "r²SCAN phonons and stiffness of the unstrained crystal, in VASP (32 atoms): 3,883 s on 32 vCPUs (AMD EPYC).", "r²SCAN phonons and stiffness of the strained crystal, in VASP (32 atoms): 16,834 s on 32 vCPUs (AMD EPYC).", "r²SCAN single point at the peak, and a trial of moments, in VASP (16 atoms): 1,712 s on 32 vCPUs (AMD EPYC).", "HSE06 single point at the peak, in VASP (16 atoms): 1,622 s on 32 vCPUs (Intel Xeon).", "r²SCAN single point at the peak, in VASP (16 atoms): 202 s on 32 vCPUs (AMD EPYC).", "PBEsol relaxation of the crystal, in VASP (16 atoms): 170 s on 32 vCPUs (AMD EPYC).", "PBEsol relaxations along the path, in VASP, 3 runs (16 atoms): 1,133 to 1,330 s each on 32 vCPUs (AMD EPYC, Intel Xeon).", "PBEsol relaxation of the crystal, in VASP (2 atoms): 13 s on 16 vCPUs (AMD EPYC).", "PBEsol relaxations along the path, in VASP (2 atoms): 571 s on 16 vCPUs (AMD EPYC).", "RPBE relaxation of the crystal, in VASP (16 atoms): 241 s on 32 vCPUs (AMD EPYC).", "RPBE relaxations along the path, in VASP, 3 runs (16 atoms): 826 to 1,388 s each on 32 vCPUs (AMD EPYC).", "RPBE relaxation of the crystal, in VASP (2 atoms): 30 s on 16 vCPUs (AMD EPYC).", "RPBE relaxations along the path, in VASP (2 atoms): 781 s on 16 vCPUs (AMD EPYC)."]}